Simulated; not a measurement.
{"material": "P6₃mc BeO(10-10) on Fm-3m PbSe(100)", "family": "junctions of semiconductors and insulators", "design": {"substrate": "PbSe", "film": "BeO", "fit": 1}, "method": "One abrupt interface between two stoichiometric slabs in vacuum, at 0 K, with the film strained to the substrate. Indices are on the axes of each space group's standard setting. Each crystal was relaxed beforehand in r²SCAN+rVV10 in VASP. The learned potential PET-MAD ranked its faces and endings, and with D3 chose the arrangement, and but for magnetic metals and some other magnets set the film's thinning and inner displacements and each slab's far face, which DFT holds as they are. r²SCAN+rVV10 in our DFT code (PAW, 480 eV, dipole correction) relaxed up to 6 Å on each side of the interface, and the same atoms of each slab alone, for up to three pairs of endings. The values are those of the pair with the highest work of separation less the cost of its two cuts, which is the potential's less what the bare slabs gain in DFT. Band edges are those of the unstrained bulk crystals in HSE06, plus any spin–orbit shift, lined up by the atoms' potentials in each slab's middle, and followed to the interface along any field there. The spin–orbit shifts of PbSe are HSE06's own, on that build. They're how far the whole zone's edges move, against the mean potential, when the coupling is turned on.", "check_against_measurements": {"summary": "The valence offsets were compared with published measurements on 103 pairs, whatever face was measured, and the conduction offsets on 40, many of them derived from measured gaps. They were 0.91 and 0.93 eV off (root mean square). Half of the valence offsets were within 0.38 eV, but 19 missed by over 1 eV, and the worst by 3.9 eV. Sorted afterwards, those with a face that is said to be made neutral by a partly filled plane, or with a warning of a field, did no better than predicting no change, and those with a gap of over 6 eV were about 1.2 eV off. The work and the dipole are unchecked. About a fifth of the library was added after this comparison: most of its magnets, ordered alloys and semimetals, every crystal of over 24 atoms, and those with Pr, Nd or a noble gas.", "properties": {"valence offset": {"bar": "missed, with a mean error in a change of 0.92 eV, against a bar of 0.35 and 1.76 for predicting no change", "least_change_taken_as_resolved": "0.95 eV"}, "conduction offset": {"bar": "missed, with a mean error in a change of 0.70 eV, against a bar of 0.35 and 1.42 for predicting no change", "least_change_taken_as_resolved": "0.95 eV"}}}, "known_limit": "Our DFT code often warns that a k-mesh, which is shifted off Γ, lacks the crystal's symmetry. For 107 bulk crystals with that warning, the HSE06 gaps were within 0.1 eV of VASP's. Its effect on the slabs is untested.", "warnings": ["Nothing tests how far the two crystals would react in time, or whether this interface could be grown. Other faces, endings or oxygen contents can give very different values."], "caution": "Some of these results are doubtful; see the notes after them.", "substrate": {"formula": "PbSe", "space_group": "Fm-3m", "lattice_lengths_A": [6.145, 6.145, 6.145], "face": "(100)", "cells_in_the_ending": 1, "outer_planes_before_relaxing": "PbSe, PbSe at 3.1 Å", "on_the_relaxed_bare_face": "each element's outermost atom lies at a depth of 0.0 Å for Se and 0.0 Å for Pb", "hse06_gap_eV": 0.15, "r2scan_rvv10_gap_without_spin_orbit_coupling_eV": 0.57, "spin_orbit_coupling_included": true, "bare_ionisation_energy_eV": 4.46, "bare_electron_affinity_eV": 4.3}, "film": {"formula": "BeO", "space_group": "P6_3mc", "lattice_lengths_A": [2.689, 2.689, 4.366], "face": "(10-10)", "cells_in_the_ending": 1, "outer_planes_before_relaxing": "BeO, BeO at 0.8 Å, BeO at 2.3 Å", "on_the_relaxed_bare_face": "each element's outermost atom lies at a depth of 0.0 Å for O and 0.2 Å for Be", "note": "The lattice lengths are the unstrained crystal's, and the bare levels the strained film's.", "hse06_gap_eV": 9.59, "r2scan_rvv10_gap_without_spin_orbit_coupling_eV": 8.51, "spin_orbit_coupling_included": false, "bare_ionisation_energy_eV": 8.48, "bare_electron_affinity_eV": -1.12}, "fit": "5 cells of BeO(10-10) on 3 of PbSe(100), with [0001] along [011], in 56.6 Å² and 188 atoms; the film is strained by −0.5% and −3.0% in the plane and +0.9% along its normal", "values": {"valence_offset_eV": -3.78, "conduction_offset_eV": 5.66, "work_of_separation_J_per_m2": 0.81, "shortest_distance_across_A": 2.5, "interface_dipole_eV": 0.24, "alignment": "straddling (type I), with the lower conduction edge in PbSe and the higher valence edge in PbSe"}, "standard_errors": {}, "definitions": {"valence_offset_eV": "The film's valence edge less the substrate's.", "conduction_offset_eV": "The film's conduction edge less the substrate's.", "work_of_separation_J_per_m2": "The energy to part the interface into two relaxed slabs, with the film still strained.", "shortest_distance_across_A": "The shortest distance between an atom of the substrate and one of the film.", "interface_dipole_eV": "How far joining raises the film's levels against the substrate's, from where a common vacuum level puts them."}, "search": ["the learned potential PET-MAD, with D3's dispersion, relaxed 32 placings, and has a work of separation of 0.93 J/m² for this one", "PbSe ends, before relaxing and in one cell of its face, in PbSe, PbSe at 3.1 Å", "BeO ends, before relaxing and in one cell of its face, in BeO, BeO at 0.8 Å, BeO at 2.3 Å"], "other_endings": [], "bonding": "shortest distance across 2.50 Å (Be–Se, the film's atom first); contacts within 1.17 times their covalent radii and 0.7 Å of both atoms' shortest: Be–Se 3.5 per nm² at 2.50–2.52 Å", "structure": {"cell_A": [[4.345, 0.0, 0.0], [0.0, 13.036, 0.0], [0.0, 0.0, 51.84]], "symbols": "Pb Se Pb Se Pb Se Pb Se Pb Se Pb Se Pb Se Pb Se Pb Se Pb Se Pb Se Pb Se Pb Se Pb Se Pb Se Pb Se Pb Se Pb Se Pb Se Pb Se Pb Se Pb Se Pb Se Pb Se Be O Be O Be O Be O Be O Be O Be O Be O Be O Be O Be O Be O Be O Be O Be O Be O Be O Be O Be O Be O Be O Be O Be O Be O Be O Be O Be O Be O Be O Be O Be O Be O Be O Be O Be O Be O Be O Be O Be O Be O Be O Be O Be O Be O Be O Be O Be O Be O Be O Be O Be O Be O Be O Be O Be O Be O Be O Be O Be O Be O Be O Be O Be O Be O Be O Be O Be O Be O Be O Be O", "substrate_atoms": 48, "positions_from_the_learned_potential_A": [[2.17, 2.17, 6.57], [4.34, 13.03, 6.55], [4.34, 13.04, 9.45], [2.17, 2.17, 9.46], [2.17, 2.17, 12.66], [0.0, 0.0, 12.66], [0.0, 0.0, 15.73], [2.17, 2.17, 15.73], [2.17, 2.17, 18.8], [0.0, 0.0, 18.8], [0.0, 0.0, 21.87], [2.17, 2.17, 21.87], [2.18, 2.17, 25.05], [0.0, 13.03, 24.95], [0.01, 13.01, 28.03], [2.23, 2.16, 28.0], [2.17, 6.52, 6.57], [4.34, 4.34, 6.55], [4.34, 4.34, 9.45], [2.17, 6.51, 9.46], [2.17, 6.52, 12.66], [0.0, 4.35, 12.66], [0.0, 4.35, 15.73], [2.17, 6.52, 15.73], [2.17, 6.52, 18.8], [0.0, 4.35, 18.8], [0.0, 4.35, 21.87], [2.17, 6.52, 21.87], [2.18, 6.5, 25.02], [0.0, 4.34, 24.96], [0.01, 4.33, 28.05], [2.24, 6.5, 28.04], [2.17, 10.86, 6.57], [4.34, 8.68, 6.55], [4.34, 8.69, 9.45], [2.17, 10.86, 9.46], [2.17, 10.86, 12.66], [0.0, 8.69, 12.66], [0.0, 8.69, 15.73], [2.17, 10.86, 15.73], [2.17, 10.86, 18.8], [0.0, 8.69, 18.8], [0.0, 8.69, 21.87], [2.17, 10.86, 21.87], [2.18, 10.86, 25.01], [0.0, 8.68, 24.9], [0.03, 8.67, 27.97], [2.24, 10.85, 28.04], [3.89, 7.33, 45.04], [2.42, 7.33, 45.29], [1.87, 6.03, 44.62], [0.23, 6.03, 44.53], [4.02, 6.03, 42.91], [2.4, 6.03, 42.96], [1.87, 7.33, 42.18], [0.23, 7.33, 42.16], [4.04, 7.33, 40.61], [2.4, 7.33, 40.63], [1.86, 6.03, 39.82], [0.23, 6.03, 39.81], [4.04, 6.03, 38.26], [2.4, 6.03, 38.28], [1.86, 7.33, 37.48], [0.23, 7.33, 37.46], [4.04, 7.33, 35.91], [2.4, 7.33, 35.93], [1.86, 6.03, 35.13], [0.23, 6.03, 35.11], [4.04, 6.03, 33.58], [2.41, 6.02, 33.57], [1.85, 4.73, 32.81], [0.23, 4.72, 32.78], [4.05, 7.31, 31.18], [2.41, 7.33, 31.22], [1.79, 6.05, 30.5], [0.25, 6.02, 30.47], [3.89, 9.94, 45.04], [2.42, 9.94, 45.29], [1.87, 8.63, 44.62], [0.23, 8.63, 44.53], [4.02, 8.63, 42.91], [2.4, 8.63, 42.96], [1.87, 9.94, 42.18], [0.23, 9.94, 42.16], [4.04, 9.94, 40.61], [2.4, 9.94, 40.63], [1.86, 8.64, 39.82], [0.23, 8.63, 39.81], [4.04, 8.63, 38.26], [2.4, 8.63, 38.28], [1.86, 9.94, 37.48], [0.23, 9.94, 37.46], [4.04, 9.94, 35.91], [2.4, 9.94, 35.93], [1.86, 8.64, 35.13], [0.23, 8.63, 35.11], [4.04, 8.63, 33.57], [2.4, 8.63, 33.57], [1.85, 7.32, 32.83], [0.23, 7.33, 32.77], [4.05, 9.97, 31.18], [2.41, 9.94, 31.22], [1.75, 8.64, 30.76], [0.26, 8.64, 30.45], [3.89, 12.54, 45.04], [2.42, 12.54, 45.29], [1.87, 11.24, 44.62], [0.23, 11.24, 44.53], [4.02, 11.24, 42.91], [2.4, 11.24, 42.96], [1.87, 12.54, 42.18], [0.23, 12.55, 42.16], [4.04, 12.55, 40.61], [2.4, 12.54, 40.63], [1.86, 11.24, 39.82], [0.23, 11.24, 39.81], [4.04, 11.24, 38.26], [2.4, 11.24, 38.28], [1.86, 12.55, 37.48], [0.23, 12.54, 37.46], [4.04, 12.55, 35.91], [2.4, 12.54, 35.93], [1.86, 11.24, 35.13], [0.23, 11.24, 35.11], [4.05, 11.24, 33.58], [2.41, 11.24, 33.57], [1.85, 9.95, 32.83], [0.23, 9.94, 32.77], [4.06, 12.53, 31.21], [2.41, 12.54, 31.17], [1.79, 11.22, 30.49], [0.25, 11.25, 30.47], [3.89, 2.12, 45.04], [2.42, 2.12, 45.29], [1.87, 0.81, 44.62], [0.23, 0.81, 44.53], [4.02, 0.81, 42.91], [2.4, 0.81, 42.96], [1.87, 2.12, 42.18], [0.23, 2.12, 42.16], [4.04, 2.12, 40.61], [2.4, 2.12, 40.63], [1.86, 0.81, 39.82], [0.23, 0.81, 39.81], [4.04, 0.81, 38.26], [2.4, 0.81, 38.28], [1.86, 2.12, 37.48], [0.23, 2.11, 37.46], [4.04, 2.12, 35.91], [2.4, 2.12, 35.93], [1.86, 0.81, 35.13], [0.23, 0.81, 35.11], [4.04, 0.81, 33.58], [2.4, 0.81, 33.57], [1.85, 12.54, 32.81], [0.23, 12.55, 32.78], [4.05, 2.12, 31.18], [2.42, 2.12, 31.25], [1.77, 0.83, 30.68], [0.26, 0.81, 30.46], [3.89, 4.72, 45.04], [2.42, 4.72, 45.29], [1.87, 3.42, 44.62], [0.23, 3.42, 44.53], [4.02, 3.42, 42.91], [2.4, 3.42, 42.96], [1.87, 4.72, 42.18], [0.23, 4.72, 42.16], [4.04, 4.72, 40.61], [2.4, 4.72, 40.63], [1.86, 3.42, 39.82], [0.23, 3.42, 39.81], [4.04, 3.42, 38.26], [2.4, 3.42, 38.28], [1.86, 4.72, 37.48], [0.23, 4.72, 37.46], [4.04, 4.72, 35.91], [2.4, 4.72, 35.93], [1.86, 3.42, 35.13], [0.23, 3.42, 35.11], [4.04, 3.42, 33.58], [2.4, 3.43, 33.57], [1.85, 2.12, 32.84], [0.23, 2.12, 32.77], [4.06, 4.74, 31.21], [2.41, 4.73, 31.17], [1.77, 3.4, 30.65], [0.26, 3.43, 30.46]], "relaxed_positions_A": [[2.17, 2.17, 6.57], [4.34, 13.03, 6.55], [4.34, 13.04, 9.45], [2.17, 2.17, 9.46], [2.17, 2.17, 12.66], [0.0, 0.0, 12.66], [0.0, 0.0, 15.73], [2.17, 2.17, 15.73], [2.17, 2.17, 18.8], [0.0, 0.0, 18.8], [0.0, 0.0, 21.87], [2.17, 2.17, 21.87], [2.17, 2.17, 24.99], [0.01, 13.03, 24.95], [-0.01, 13.02, 27.99], [2.22, 2.17, 28.05], [2.17, 6.52, 6.57], [4.34, 4.34, 6.55], [4.34, 4.34, 9.45], [2.17, 6.51, 9.46], [2.17, 6.52, 12.66], [0.0, 4.35, 12.66], [0.0, 4.35, 15.73], [2.17, 6.52, 15.73], [2.17, 6.52, 18.8], [0.0, 4.35, 18.8], [0.0, 4.35, 21.87], [2.17, 6.52, 21.87], [2.17, 6.51, 24.94], [0.01, 4.35, 24.95], [-0.01, 4.35, 28.0], [2.22, 6.51, 28.07], [2.17, 10.86, 6.57], [4.34, 8.68, 6.55], [4.34, 8.69, 9.45], [2.17, 10.86, 9.46], [2.17, 10.86, 12.66], [0.0, 8.69, 12.66], [0.0, 8.69, 15.73], [2.17, 10.86, 15.73], [2.17, 10.86, 18.8], [0.0, 8.69, 18.8], [0.0, 8.69, 21.87], [2.17, 10.86, 21.87], [2.17, 10.87, 24.94], [0.01, 8.69, 24.9], [0.0, 8.69, 27.94], [2.22, 10.87, 28.07], [3.89, 7.33, 45.07], [2.42, 7.33, 45.32], [1.87, 6.03, 44.65], [0.23, 6.03, 44.56], [4.02, 6.03, 42.94], [2.4, 6.03, 42.99], [1.87, 7.33, 42.21], [0.23, 7.33, 42.19], [4.03, 7.33, 40.64], [2.4, 7.33, 40.66], [1.86, 6.03, 39.86], [0.23, 6.03, 39.84], [4.03, 6.03, 38.29], [2.4, 6.03, 38.31], [1.86, 7.33, 37.51], [0.23, 7.33, 37.49], [4.03, 7.33, 35.94], [2.4, 7.33, 35.96], [1.86, 6.03, 35.16], [0.23, 6.03, 35.14], [4.05, 6.03, 33.59], [2.4, 6.02, 33.6], [1.86, 4.73, 32.81], [0.23, 4.72, 32.81], [4.05, 7.31, 31.19], [2.41, 7.33, 31.25], [1.78, 6.05, 30.5], [0.25, 6.02, 30.5], [3.89, 9.94, 45.07], [2.42, 9.94, 45.32], [1.87, 8.63, 44.65], [0.23, 8.63, 44.56], [4.02, 8.64, 42.94], [2.4, 8.63, 42.99], [1.87, 9.94, 42.21], [0.23, 9.94, 42.19], [4.03, 9.94, 40.64], [2.4, 9.94, 40.66], [1.86, 8.64, 39.86], [0.23, 8.63, 39.84], [4.03, 8.64, 38.29], [2.4, 8.63, 38.31], [1.86, 9.94, 37.51], [0.23, 9.94, 37.49], [4.03, 9.94, 35.94], [2.4, 9.94, 35.96], [1.86, 8.64, 35.16], [0.23, 8.63, 35.14], [4.04, 8.63, 33.59], [2.4, 8.63, 33.61], [1.86, 7.32, 32.84], [0.23, 7.33, 32.8], [4.05, 9.96, 31.19], [2.41, 9.94, 31.25], [1.76, 8.63, 30.74], [0.26, 8.64, 30.47], [3.89, 12.55, 45.07], [2.42, 12.55, 45.32], [1.87, 11.24, 44.65], [0.23, 11.24, 44.56], [4.02, 11.24, 42.94], [2.4, 11.24, 42.99], [1.87, 12.55, 42.21], [0.23, 12.55, 42.19], [4.03, 12.55, 40.64], [2.4, 12.54, 40.66], [1.86, 11.24, 39.86], [0.23, 11.24, 39.84], [4.03, 11.24, 38.29], [2.4, 11.24, 38.31], [1.86, 12.55, 37.51], [0.23, 12.54, 37.49], [4.03, 12.55, 35.94], [2.4, 12.54, 35.96], [1.86, 11.24, 35.16], [0.23, 11.24, 35.14], [4.05, 11.24, 33.59], [2.4, 11.24, 33.6], [1.86, 9.95, 32.83], [0.23, 9.94, 32.81], [4.05, 12.53, 31.21], [2.41, 12.55, 31.2], [1.78, 11.22, 30.5], [0.25, 11.25, 30.5], [3.89, 2.12, 45.07], [2.42, 2.12, 45.32], [1.87, 0.81, 44.65], [0.23, 0.81, 44.56], [4.02, 0.81, 42.94], [2.4, 0.81, 42.99], [1.87, 2.12, 42.21], [0.23, 2.12, 42.19], [4.03, 2.12, 40.64], [2.4, 2.12, 40.66], [1.86, 0.81, 39.86], [0.23, 0.81, 39.84], [4.03, 0.81, 38.29], [2.4, 0.81, 38.31], [1.86, 2.12, 37.51], [0.23, 2.12, 37.49], [4.03, 2.12, 35.94], [2.4, 2.12, 35.96], [1.86, 0.81, 35.16], [0.23, 0.81, 35.14], [4.04, 0.81, 33.59], [2.4, 0.81, 33.61], [1.86, 12.54, 32.81], [0.23, 12.55, 32.81], [4.05, 2.12, 31.18], [2.41, 2.12, 31.28], [1.77, 0.83, 30.66], [0.25, 0.81, 30.48], [3.89, 4.72, 45.07], [2.42, 4.72, 45.32], [1.87, 3.42, 44.65], [0.23, 3.42, 44.56], [4.02, 3.42, 42.94], [2.4, 3.42, 42.99], [1.87, 4.72, 42.21], [0.23, 4.72, 42.19], [4.03, 4.72, 40.64], [2.4, 4.72, 40.66], [1.86, 3.42, 39.86], [0.23, 3.42, 39.84], [4.03, 3.42, 38.29], [2.4, 3.42, 38.31], [1.86, 4.73, 37.51], [0.23, 4.72, 37.49], [4.03, 4.72, 35.94], [2.4, 4.72, 35.96], [1.86, 3.42, 35.16], [0.23, 3.42, 35.14], [4.04, 3.42, 33.59], [2.4, 3.43, 33.6], [1.86, 2.12, 32.85], [0.23, 2.12, 32.8], [4.05, 4.74, 31.21], [2.4, 4.72, 31.19], [1.77, 3.4, 30.64], [0.25, 3.43, 30.48]], "largest_force_eV_per_A": 0.049}, "notes_on_the_results": {"warnings": ["Spin–orbit coupling may close or invert PbSe's gap, so its edges may be out by a few tenths of an eV.", "The comparison with measurements had no search of the whole zone, and took every spin–orbit shift from r²SCAN, so it doesn't test how the edges of PbSe are found here."]}, "run_times": ["structure search with the learned potential PET-MAD and D3 (188 atoms): 404 s on 16 vCPUs (AMD EPYC).", "r²SCAN+rVV10 potentials and edges of a bulk crystal in our DFT code, 2 runs (2 to 4 atoms): 3 to 4 s each on 16 vCPUs (AMD EPYC).", "HSE06 band edges of a bulk crystal in our DFT code, 2 runs (2 to 4 atoms): 4 to 6 s each on 16 vCPUs (AMD EPYC).", "r²SCAN+rVV10 relaxation of a slab in our DFT code, 3 runs (48 to 188 atoms): 50 to 397 s each on 16 vCPUs (AMD EPYC, Intel Xeon).", "r²SCAN+rVV10 single point of a slab in our DFT code, 3 runs (48 to 188 atoms): 23 to 194 s each on 16 vCPUs (AMD EPYC).", "HSE06 band edges of PbSe, at listed points and over the zone, in our DFT code (2 atoms): 9 s on 16 vCPUs (Intel Xeon).", "HSE06 band edges of PbSe over the zone, without and with spin–orbit coupling, each started from r²SCAN, in our DFT code (2 atoms): 41 s on 16 vCPUs (Intel Xeon).", "HSE06 band edges of BeO, at listed points and over the zone, in our DFT code (4 atoms): 6 s on 16 vCPUs (AMD EPYC)."]}